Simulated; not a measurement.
{"formula": "Sc4AgAl3", "space_group": "P4/mmm", "property": "plasma frequency and Fermi velocity", "method": {"name": "r²SCAN", "program": "The DFT code and BoltzTraP2 26.3.1", "known_error": "In our tests on 28 metals, its plasma frequencies missed the measured ones by 13% in the median and were mostly too high, most of all in the magnets Fe and FeSn, at 1.7 and 2.6 times the measured."}, "notes": ["BoltzTraP2 interpolated the bands from 330 irreducible k-points. The sums over the Fermi surface are at 300 K, without spin–orbit coupling. The plasma frequency is Drude's, unscreened. All electrons are taken to have one mean free path λ, which isn't calculated. Correlations that make electrons heavier are left out."], "structure": {"cell": {"a": 3.393, "c": 13.516}, "sites": [["Sc", "2g", 0, 0, 0.127], ["Sc", "2g", 0, 0, 0.3769], ["Ag", "1c", 0.5, 0.5, 0], ["Al", "1d", 0.5, 0.5, 0.5], ["Al", "2h", 0.5, 0.5, 0.2528]], "relaxed_in": "r²SCAN", "starting_structure": "a guess, made by putting other elements into a known structure and scaling its cell"}, "values": {"plasma_frequency_eV": 3.07, "rms_fermi_velocity_1e5_m_per_s": 3.05, "resistivity_times_mean_free_path_1e-16_ohm_m2": 19.0, "lowest_plasma_frequency_eV": 2.6, "highest_plasma_frequency_eV": 3.29, "resistivity_times_mean_free_path_along_best_axis_1e-16_ohm_m2": 16.1, "resistivity_times_mean_free_path_along_worst_axis_1e-16_ohm_m2": 29.5}, "ground_state": {"method": "r²SCAN", "program": "dft", "energy_above_hull_meV_per_atom": 10, "magnetic_order": "none"}, "notes_on_the_results": {"notes": ["The plasma frequency is 3.29 eV in the ab plane and 2.60 along c, with a root mean square of 3.07. On their own k-mesh, these sums have 0.76 states per eV and atom at the Fermi level.", "The resistivity times λ is 16.1 × 10⁻¹⁶ Ω m² in the ab plane and 29.5 along c, with a harmonic mean of 19.0."]}, "run_times": {"this_property": ["r²SCAN single point with band energies, 2 runs (8 atoms, 256 k-points): 17 s (bands at 63 k-points) and 20 s (bands at 144 k-points) on 4 vCPUs (Intel Xeon).", "r²SCAN single point with band energies, 3 runs (8 atoms, 256 k-points): from 6 s to 12 s (both of those: bands at 320 k-points) on 16 vCPUs, summing to 27 s.", "BoltzTraP2, band interpolation and Boltzmann transport, 3 runs (8 atoms, 6 bands): from 3 s (63 irreducible k-points) to 4 s (330 irreducible k-points) on 4 vCPUs (Intel Xeon), summing to 11 s.", "Together these used 10 vCPU-minutes."]}}